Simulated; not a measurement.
{"formula": "Nb2MoS6", "space_group": "C2/m", "property": "Bader charges", "method": {"name": "r²SCAN+rVV10, with Bader's analysis of the density", "program": "our DFT code", "known_error": "In our tests on over 100 crystals, our DFT code's and VASP's mean charges of an element differed by 0.01 e in the median, and by about 0.3 e at most, in perchlorates, where our DFT code's match a calculation with all the electrons."}, "notes": ["Sites are numbered by element in the order of the structure's list, and are given only where an element's atoms differ by 0.05 e or more.", "A Bader charge is not an oxidation state: in a salt it's usually smaller, and in an alloy it also counts how the atoms share the space.", "Our own script averages the atoms' charges, and gives any maximum of the density on a bond between two like atoms of a non-metal or metalloid to those atoms.", "Electrons between the atoms, as in an electride, count as an atom's unless the density has a maximum there."], "structure": {"cell": {"a": 15.617, "b": 3.363, "c": 7.102, "beta": 109.52}, "sites": [["Mo", "2a", 0, 0, 0], ["Nb", "4i", 0.3505, 0, 0.701], ["S", "4i", 0.1674, 0, 0.071], ["S", "4i", 0.1718, 0, 0.5687], ["S", "4i", 0.5085, 0, 0.754]], "relaxed_in": "r²SCAN+rVV10", "starting_structure": "a guess, made by putting other elements into a known structure and scaling its cell"}, "values": {"mean_charges_e": {"Nb": 1.88, "Mo": 1.2, "S": -0.83}, "charges_of_unlike_sites_e": {"S1": -0.81, "S2": -0.89, "S3": -0.78}, "mean_basin_volumes_Å3": {"Mo": 13.2, "Nb": 11.7, "S": 23.2}}, "ground_state": {"method": "r²SCAN+rVV10", "program": "our DFT code", "energy_above_hull_meV_per_atom": 95, "magnetic_order": "none"}, "run_times": {"this_property": ["Our DFT code, r²SCAN+rVV10 single point with Bader charges (9 atoms, 525 k-points): 11 s on 16 vCPUs (AMD EPYC)."]}}